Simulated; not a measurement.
{"material": "Pm-3m TiIr₃(100) on I-42m Cu₂CdSiTe₄(001)", "family": "metals on semiconductors and insulators", "design": {"substrate": "Cu2CdSiTe4", "film": "TiIr3", "fit": 1}, "method": "One abrupt interface between two stoichiometric slabs in vacuum, at 0 K, with the film strained to the substrate. Indices are on the axes of each space group's standard setting. Each crystal was relaxed beforehand in r²SCAN+rVV10 in VASP. The learned potential PET-MAD ranked its faces and endings, and with D3 chose the arrangement, and but for magnetic metals and some other magnets set the film's thinning and inner displacements and each slab's far face, which DFT holds as they are. r²SCAN+rVV10 in our DFT code (PAW, 480 eV, dipole correction) relaxed up to 6 Å on each side of the interface, and the same atoms of each slab alone, for up to three pairs of endings. The values are those of the pair with the highest work of separation less the cost of its two cuts, which is the potential's less what the bare slabs gain in DFT. Band edges are those of the unstrained bulk crystals in HSE06, plus any spin–orbit shift from r²SCAN in VASP, lined up by the atoms' potentials in each slab's middle, and followed to the interface along any field there.", "check_against_measurements": {"summary": "The barriers were compared with published measurements on 249 pairs, whatever face was measured and with a pair's two barriers related by its measured gap, and were 0.45 eV off for electrons and 0.53 for holes (root mean square), with the largest misses on wide gaps. Their differences between two substrates under one metal beat predicting none, though for electrons only narrowly without the gaps of over 5 eV, but those between two metals on one substrate didn't: they were 0.44 eV off against 0.38, though 70% of those measured at 0.2 eV or more had the right sign. The works were compared with those of 62 pairs, mostly from liquid drops on ceramics or glass and then raised by 28% (the median by which the solid metals' calculated surface energies exceed their liquids' measured surface tensions), and were 0.76 J/m² too high on average, most of all on nitrides, SiC and diamond, and their differences were worse than predicting none (1.04 against 0.54 J/m²). The dipole is unchecked. Where two metals' barriers were calculated to differ by 0.65 eV or more, the measured difference was typically a third of that, so a ranking of metals is the calculation's, and may not hold in real contacts. The 25 electron barriers that were calculated at 0.6 eV or less, with 1.5 eV or more for holes, were 0.5 eV too low on average. About a fifth of the library was added after this comparison: most of its magnets, ordered alloys and semimetals, every crystal of over 24 atoms, and those with Pr, Nd or a noble gas. Eleven electron barriers with those metals, seven of them Cr's, were then 0.77 eV off, or 0.43 without Cr on BN, which was 2.2 eV too low. Three more were stopped unfinished.", "properties": {"electron barrier": {"bar": "missed, with an error in a change of substrate of 0.63 eV, against a bar of 0.40 and 1.31 for predicting no change", "least_change_taken_as_resolved": "0.65 eV"}, "hole barrier": {"bar": "missed, with an error in a change of substrate of 0.80 eV, against a bar of 0.40 and 1.71 for predicting no change", "least_change_taken_as_resolved": "0.8 eV"}}, "failed": {"a barrier's change between two metals on one substrate": "an error of 0.44 eV, against a bar of 0.40 and 0.38 for predicting no change", "work of separation": "an error in a change of 1.04 J/m², against a bar of 0.45 and 0.54 for predicting no change"}}, "warnings": ["Nothing tests how far the two crystals would react in time, or whether this interface could be grown. Other faces, endings or oxygen contents can give very different values."], "caution": "Some of these results are doubtful; see the notes after them.", "substrate": {"formula": "Cu2CdSiTe4", "space_group": "I-42m", "lattice_lengths_A": [6.119, 6.119, 11.788], "face": "(001)", "cells_in_the_ending": 1, "outer_planes_before_relaxing": "Cu, Te₂ at 1.4 Å, CdSi at 2.9 Å (the cut goes through a plane of Cu₂, and leaves it partly filled, with Cu)", "on_the_relaxed_bare_face": "each element's outermost atom lies at a depth of 0.0 Å for Te, 1.0 Å for Cu, 1.6 Å for Cd and 1.6 Å for Si", "hse06_gap_eV": 1.14, "r2scan_rvv10_gap_without_spin_orbit_coupling_eV": 0.75, "spin_orbit_coupling_included": true, "bare_ionisation_energy_eV": 5.15, "bare_electron_affinity_eV": 4.01}, "film": {"formula": "TiIr3", "space_group": "Pm-3m", "lattice_lengths_A": [3.841, 3.841, 3.841], "face": "(100)", "cells_in_the_ending": 1, "outer_planes_before_relaxing": "TiIr, Ir₂ at 1.9 Å", "on_the_relaxed_bare_face": "each element's outermost atom lies at a depth of 0.0 Å for Ir and 0.1 Å for Ti", "note": "The lattice lengths are the unstrained crystal's, and the bare levels the strained film's.", "bare_work_function_eV": 5.07}, "fit": "5 cells of TiIr₃(100) on 2 of Cu₂CdSiTe₄(001), with [02-1] along [110], in 74.9 Å² and 124 atoms; the film is strained by +0.8% and +0.8% in the plane and −0.6% along its normal", "values": {"electron_barrier_eV": 0.9, "hole_barrier_eV": 0.24, "work_of_separation_J_per_m2": 2.71, "shortest_distance_across_A": 2.57, "interface_dipole_eV": 0.16}, "standard_errors": {"electron_barrier_eV": 0.2, "hole_barrier_eV": 0.2, "interface_dipole_eV": 0.2}, "definitions": {"electron_barrier_eV": "The substrate's conduction edge less the Fermi level.", "hole_barrier_eV": "The Fermi level less the substrate's valence edge.", "work_of_separation_J_per_m2": "The energy to part the interface into two relaxed slabs, with the film still strained.", "shortest_distance_across_A": "The shortest distance between an atom of the substrate and one of the film.", "interface_dipole_eV": "How far joining raises the film's levels against the substrate's, from where a common vacuum level puts them.", "standard_errors": "Rough allowances for tied endings, a field in a slab, charge in r²SCAN's bands or a semimetal's gap on the k-mesh. They aren't statistical, and leave out the method's own error."}, "search": ["the learned potential PET-MAD, with D3's dispersion, relaxed 32 placings of 2 pairs of endings, and has a work of separation of 2.66 J/m² for this one", "Cu₂CdSiTe₄ ends, before relaxing and in one cell of its face, in Cu, Te₂ at 1.4 Å, CdSi at 2.9 Å (the cut goes through a plane of Cu₂, and leaves it partly filled, with Cu)", "TiIr₃ ends, before relaxing and in one cell of its face, in TiIr, Ir₂ at 1.9 Å"], "other_endings": ["in the same DFT with TiIr₃ ending in Ir₂, TiIr at 1.9 Å, which ranks 0.42 J/m² behind: electron barrier 0.77 eV, hole barrier 0.37 eV, dipole +0.38 eV and work of separation 2.33 J/m², with a bare work function of 5.16 eV for TiIr₃ and Ir–Te nearest across (its joined cell's furthest atom, of Te, moved 2.61 Å; less sure, for a rearranged joined cell, a rearranged bare slab and the start of a reaction or of mixing)"], "bonding": "shortest distance across 2.57 Å (Ir–Te, the film's atom first); contacts within 1.17 times their covalent radii and 0.7 Å of both atoms' shortest: Ir–Te 8.0 per nm² at 2.57–2.70 Å, Ir–Cu 5.3 per nm² at 2.57–2.69 Å, Ti–Cu 5.3 per nm² at 2.69–2.87 Å, Ir–Cd 2.7 per nm² at 2.77–3.32 Å, Ti–Te 8.0 per nm² at 2.78–3.06 Å, Ti–Cd 2.7 per nm² at 3.07–3.19 Å", "structure": {"cell_A": [[6.119, 6.119, 0.0], [-6.119, 6.119, 0.0], [0.0, 0.0, 46.08]], "symbols": "Cu Te Te Cd Si Te Te Cu Cu Te Te Cd Si Te Te Cu Cu Te Te Cd Si Te Te Cu Cu Te Te Cd Si Te Te Cu Cu Te Te Cd Si Te Te Cu Cu Te Te Cd Si Te Te Cu Cu Te Te Cd Si Te Te Cu Cu Te Te Cd Si Te Te Cu Ir Ir Ti Ir Ir Ir Ti Ir Ir Ir Ti Ir Ir Ir Ti Ir Ir Ir Ti Ir Ir Ir Ti Ir Ir Ir Ti Ir Ir Ir Ti Ir Ir Ir Ti Ir Ir Ir Ti Ir Ir Ir Ti Ir Ir Ir Ti Ir Ir Ir Ti Ir Ir Ir Ti Ir Ir Ir Ti Ir", "substrate_atoms": 64, "positions_from_the_learned_potential_A": [[3.05, 6.15, 6.91], [1.2, 4.6, 6.91], [-1.18, 7.66, 6.91], [3.05, 3.06, 8.45], [6.12, 6.12, 8.55], [4.69, 4.71, 10.11], [-4.7, 7.52, 10.12], [-0.0, 9.18, 11.47], [3.06, 6.12, 11.47], [-1.65, 7.77, 12.82], [1.65, 4.46, 12.82], [6.12, 6.12, 14.41], [3.06, 3.06, 14.41], [1.65, 1.65, 16.01], [4.46, 4.46, 16.01], [3.06, 6.12, 17.36], [-0.0, 9.18, 17.36], [1.4, 4.71, 18.72], [-1.4, 7.52, 18.72], [3.06, 3.06, 20.31], [6.12, 6.12, 20.31], [4.71, 4.71, 21.9], [1.4, 1.4, 21.9], [-0.0, 9.18, 23.26], [3.06, 6.12, 23.26], [-1.57, 7.65, 24.58], [1.69, 4.5, 24.77], [-0.18, 11.94, 25.92], [-2.83, 9.11, 26.2], [1.05, 1.91, 27.41], [3.76, 6.18, 27.87], [-1.36, 3.57, 27.93], [-3.06, 6.15, 6.91], [1.2, 10.72, 6.91], [-1.18, 1.54, 6.91], [3.05, 9.17, 8.45], [-0.0, 6.12, 8.55], [-1.43, 4.71, 10.11], [1.42, 7.52, 10.12], [-0.0, 3.06, 11.47], [-3.06, 6.12, 11.47], [4.46, 7.77, 12.82], [1.65, 10.58, 12.82], [-0.0, 6.12, 14.41], [3.06, 9.18, 14.41], [1.65, 7.77, 16.01], [-1.65, 4.46, 16.01], [-3.06, 6.12, 17.36], [-0.0, 3.06, 17.36], [1.4, 10.83, 18.72], [4.71, 7.52, 18.72], [3.06, 9.18, 20.31], [-0.0, 6.12, 20.31], [-1.4, 4.71, 21.9], [1.4, 7.52, 21.9], [-0.0, 3.06, 23.26], [-3.06, 6.12, 23.26], [4.4, 7.8, 24.53], [-4.36, 4.44, 24.56], [0.8, 5.21, 27.37], [-2.95, 3.12, 26.33], [0.89, 8.31, 27.34], [-2.43, 6.13, 27.84], [-1.31, 9.77, 27.84], [-0.04, 7.38, 39.17], [-2.49, 6.16, 39.17], [-1.88, 7.99, 37.37], [-0.66, 5.54, 37.39], [-0.04, 7.38, 35.45], [-2.49, 6.15, 35.45], [-1.89, 7.99, 33.59], [-0.65, 5.55, 33.54], [-0.05, 7.37, 31.62], [-2.49, 6.14, 31.6], [-1.85, 8.02, 29.86], [-0.65, 5.49, 29.69], [3.63, 6.15, 39.17], [1.18, 4.93, 39.17], [1.79, 6.77, 37.37], [3.02, 4.32, 37.39], [3.63, 6.15, 35.45], [1.18, 4.93, 35.45], [1.8, 6.76, 33.6], [3.01, 4.31, 33.55], [3.62, 6.14, 31.63], [1.18, 4.94, 31.61], [1.72, 6.81, 29.83], [3.05, 4.35, 29.7], [-1.26, 3.7, 39.17], [2.41, 8.61, 39.17], [-3.1, 4.32, 37.37], [4.24, 7.99, 37.39], [-1.27, 3.71, 35.45], [2.41, 8.6, 35.45], [-3.09, 4.32, 33.6], [4.24, 7.98, 33.54], [-1.28, 3.7, 31.63], [2.4, 8.58, 31.64], [-3.13, 4.24, 29.84], [4.24, 7.97, 29.75], [2.41, 2.48, 39.17], [-0.04, 1.26, 39.17], [0.57, 3.1, 37.37], [-4.33, 6.77, 37.39], [2.41, 2.48, 35.45], [-0.04, 1.26, 35.45], [0.57, 3.1, 33.59], [-4.32, 6.77, 33.54], [2.42, 2.49, 31.59], [-0.02, 1.27, 31.62], [0.56, 3.12, 29.84], [-4.31, 6.78, 29.66], [1.19, 11.05, 39.17], [-1.26, 9.83, 39.17], [5.47, 5.54, 37.37], [0.57, 9.21, 37.39], [1.18, 11.05, 35.45], [-1.27, 9.83, 35.45], [5.46, 5.55, 33.6], [0.57, 9.21, 33.54], [-4.91, 4.94, 31.63], [-1.26, 9.84, 31.65], [-0.57, 11.64, 29.89], [0.54, 9.25, 29.72]], "relaxed_positions_A": [[3.05, 6.15, 6.91], [1.2, 4.6, 6.91], [-1.18, 7.66, 6.91], [3.05, 3.06, 8.45], [6.12, 6.12, 8.55], [4.69, 4.71, 10.11], [-4.7, 7.52, 10.12], [0.0, 9.18, 11.47], [3.06, 6.12, 11.47], [-1.65, 7.77, 12.82], [1.65, 4.46, 12.82], [6.12, 6.12, 14.41], [3.06, 3.06, 14.41], [1.65, 1.65, 16.01], [4.46, 4.46, 16.01], [3.06, 6.12, 17.36], [0.0, 9.18, 17.36], [1.4, 4.71, 18.72], [-1.4, 7.52, 18.72], [3.06, 3.06, 20.31], [6.12, 6.12, 20.31], [4.71, 4.71, 21.9], [1.4, 1.4, 21.9], [0.0, 9.18, 23.26], [3.06, 6.12, 23.26], [-1.57, 7.64, 24.56], [1.69, 4.49, 24.78], [-0.22, 11.92, 25.88], [-2.84, 9.08, 26.22], [1.06, 1.87, 27.41], [3.75, 6.21, 27.89], [-1.38, 3.61, 27.95], [-3.06, 6.15, 6.91], [1.2, 10.72, 6.91], [-1.18, 1.54, 6.91], [3.05, 9.17, 8.45], [-0.0, 6.12, 8.55], [-1.43, 4.71, 10.11], [1.42, 7.52, 10.12], [0.0, 3.06, 11.47], [-3.06, 6.12, 11.47], [4.46, 7.77, 12.82], [1.65, 10.58, 12.82], [0.0, 6.12, 14.41], [3.06, 9.18, 14.41], [1.65, 7.77, 16.01], [-1.65, 4.46, 16.01], [-3.06, 6.12, 17.36], [0.0, 3.06, 17.36], [1.4, 10.83, 18.72], [4.71, 7.52, 18.72], [3.06, 9.18, 20.31], [0.0, 6.12, 20.31], [-1.4, 4.71, 21.9], [1.4, 7.52, 21.9], [0.0, 3.06, 23.26], [-3.06, 6.12, 23.26], [4.38, 7.81, 24.52], [-4.36, 4.43, 24.55], [0.83, 5.17, 27.42], [-2.95, 3.13, 26.33], [0.86, 8.35, 27.37], [-2.41, 6.12, 27.86], [-1.31, 9.79, 27.86], [-0.03, 7.38, 39.18], [-2.49, 6.17, 39.18], [-1.87, 8.0, 37.38], [-0.65, 5.55, 37.39], [-0.04, 7.38, 35.46], [-2.49, 6.16, 35.46], [-1.88, 7.99, 33.59], [-0.65, 5.55, 33.57], [-0.05, 7.38, 31.61], [-2.49, 6.15, 31.61], [-1.86, 8.03, 29.89], [-0.66, 5.49, 29.74], [3.64, 6.16, 39.18], [1.19, 4.94, 39.18], [1.8, 6.77, 37.38], [3.02, 4.32, 37.39], [3.63, 6.16, 35.46], [1.18, 4.94, 35.46], [1.8, 6.77, 33.6], [3.02, 4.32, 33.58], [3.62, 6.16, 31.65], [1.18, 4.94, 31.62], [1.73, 6.8, 29.86], [3.06, 4.36, 29.73], [-1.26, 3.71, 39.18], [2.41, 8.61, 39.18], [-3.1, 4.33, 37.38], [4.24, 8.0, 37.39], [-1.26, 3.71, 35.46], [2.41, 8.61, 35.46], [-3.09, 4.33, 33.6], [4.24, 7.99, 33.57], [-1.27, 3.71, 31.65], [2.4, 8.6, 31.63], [-3.15, 4.25, 29.87], [4.26, 7.99, 29.79], [2.41, 2.49, 39.18], [-0.04, 1.27, 39.18], [0.57, 3.1, 37.38], [-4.32, 6.77, 37.39], [2.41, 2.49, 35.46], [-0.04, 1.26, 35.46], [0.57, 3.1, 33.59], [-4.32, 6.78, 33.57], [2.42, 2.5, 31.6], [-0.02, 1.27, 31.62], [0.57, 3.12, 29.85], [-4.29, 6.77, 29.69], [1.19, 11.05, 39.18], [-1.26, 9.84, 39.18], [5.47, 5.55, 37.38], [0.57, 9.22, 37.39], [1.18, 11.06, 35.46], [-1.26, 9.83, 35.46], [5.46, 5.55, 33.6], [0.57, 9.22, 33.57], [-4.92, 4.95, 31.65], [-1.27, 9.85, 31.65], [-0.57, 11.65, 29.91], [0.53, 9.26, 29.75]], "largest_force_eV_per_A": 0.013}, "notes_on_the_results": {"known_limit": "Against measurements of liquid metals on crystals with a gap, this method's works of separation did worse than predicting no change. They are those of ideal, clean faces, and can be many times the measured ones, above all on diamond, SiC and nitrides. Our DFT code often warns that a k-mesh, which is shifted off Γ, lacks the crystal's symmetry. For 107 bulk crystals with that warning, the HSE06 gaps were within 0.1 eV of VASP's. Its effect on the slabs is untested. ", "warnings": ["Cu₂CdSiTe₄'s bare levels, and so the dipole, are those of its partly filled plane, and may be far from a real surface's. So may the line-up, where the crystals hardly bond.", "The Fermi level has reached r²SCAN's own valence band, whose carriers hold it back, so the barriers are less sure. The edges are read just behind the relaxed atoms.", "The joined cell has rearranged, moving an atom of Cu in Cu₂CdSiTe₄ by 1.9 Å, and another search could end elsewhere.", "The crystals have begun to react or mix, and the values include that. These atoms have lost at least half of their shortest bonds to their own crystal, and are bonded to the other: 1 Te of Cu₂CdSiTe₄ (from Cd to Ir).", "Alone, the slab of Cu₂CdSiTe₄ has rearranged, moving an atom of Cu by 2.4 Å. Its bare levels are that slab's, and the work is measured against it."]}, "run_times": ["structure search with the learned potential PET-MAD and D3 (124 atoms): 320 s on 16 vCPUs (AMD EPYC).", "r²SCAN+rVV10 potentials and edges of a bulk crystal in our DFT code (8 atoms): 8 s on 16 vCPUs (AMD EPYC).", "HSE06 band edges of a bulk crystal in our DFT code (8 atoms): 15 s on 16 vCPUs (AMD EPYC).", "r²SCAN+rVV10 relaxation of a slab in our DFT code, 5 runs (60 to 124 atoms): 38 to 1,852 s each on 16 vCPUs (Intel Xeon).", "r²SCAN+rVV10 single point of a slab in our DFT code, 5 runs (60 to 124 atoms): 47 to 770 s each on 16 vCPUs (Intel Xeon)."]}